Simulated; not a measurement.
{"formula": "Fr4NaHg3F12", "space_group": "Im-3m", "property": "band gap", "method": {"name": "HSE06, without phonons or spin–orbit coupling", "program": "dft", "known_error": "In our tests HSE06 and r²SCAN disagreed on which magnets are half-metals, as on Co₂MnSi and Co₂FeSi, and we have no test of one spin's gap against measurement."}, "notes": ["HSE06 exaggerates a metal's splitting of the spins, and can make a half-metal of one that really has no such gap, or no moments.", "The calculation keeps the crystal's symmetry, so it could miss a gap that needs orbitals or charges to order, or atoms to pair.", "The remaining notes are on the crystal's structure and ground state.", "Nearly all the compounds of Fr from which the hull is built are copies of like elements' compounds, so a missing competing phase is likelier than usual.", "Without a U, r²SCAN can turn an insulating oxide or halide with moments into a metal.", "r²SCAN can give a metal moments that are too large, or that the real one lacks, and can choose the wrong order."], "caution": "The crystal's structure or ground state is in some doubt; see the notes after the results.", "values": {"band_gap_eV": 0.0, "gap_of_one_spin_eV": 3.99, "sizes_of_the_largest_moments_within_atomic_spheres_μB": {"Hg": 0.11}}, "structure": {"cell": {"a": 9.174}, "sites": [["Fr", "8c", 0.25, 0.25, 0.25], ["Na", "2a", 0, 0, 0], ["Hg", "6b", 0, 0.5, 0.5], ["F", "12d", 0.25, 0, 0.5], ["F", "12e", 0.2617, 0, 0]], "relaxed_in": "r²SCAN", "starting_structure": "a guess, made by putting other elements into another crystal's structure, with its cell estimated from like compounds, by learned potentials and a fit to DFT's volumes"}, "ground_state": {"method": "r²SCAN", "program": "dft", "energy_above_hull_meV_per_atom": 0, "band_gap_eV": 0.0, "band_gap_with_spin_orbit_eV": 0.0, "magnetic_order": "ferromagnetic", "kind_of_order_is_decided_in_this_method": false}, "notes_on_the_results": {"notes": ["It is a half-metal in HSE06: the majority spin has a gap of 3.99 eV, with the Fermi level about 0.4 eV above the gap's lower edge.", "In r²SCAN it is a half-metal too.", "The remaining notes are on the crystal's structure and ground state.", "The ground state's Fermi level lies about 0.2 eV below a gap of about 2.5 eV, with 1 hole between them for every 20 atoms. A functional without exact exchange, or a high symmetry, can spread out a carrier that the real crystal traps."]}, "run_times": {"this_property": ["HSE06 single point with band energies (20 atoms, 3×3×3 k-mesh, bands at 3 k-points, spin-polarised): 41 s on 32 vCPUs (Intel Xeon)."]}}